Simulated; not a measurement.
{"formula": "Cs2LiCeAt6", "space_group": "Fm-3m", "property": "magnetic ground state among collinear orders", "method": {"name": "r²SCAN+rVV10", "program": "dft", "known_error": "On compounds of Ce, Yb and the actinides in our tests, it told rightly whether a magnet has a net moment or is an antiferromagnet in 29 of 41, and gave moments to 30 of 43 that have no magnetic order."}, "notes": ["The moments are spins alone, and a site's is that within a sphere whose radius is about 0.4 of its atom's shortest bond.", "The values with spin–orbit coupling rest on a further run, with no atom moved and the spins started along c. All the others leave it out. A small change in Ce's spin doesn't show that the coupling matters little.", "Nearly all the compounds of At from which the hull is built are copies of like elements' compounds, so a missing competing phase is likelier than usual.", "r²SCAN leaves the 4f electron of trivalent Ce at the Fermi level, which can make an insulator a metal. A partly filled 4f shell has several states in r²SCAN, and a calculation can end in one that is up to 0.1 eV per atom above the lowest. Spin–orbit coupling, left out unless a result names it, is strong in At. In our r²SCAN tests it raised four astatides' formation energies by 0.2 eV per At atom, lowered KAtF₄'s by as much, and narrowed the astatides' gaps by up to 0.9 eV.", "The moment on Ce is the spin alone, without the orbital moment, which opposes the spin and is usually larger."], "caution": "Some of these results are doubtful; see the notes after them.", "structure": {"cell": {"a": 12.36}, "sites": [["Cs", "8c", 0.25, 0.25, 0.25], ["Li", "4a", 0, 0, 0], ["Ce", "4b", 0.5, 0.5, 0.5], ["At", "24e", 0.2426, 0, 0]], "relaxed_in": "r²SCAN+rVV10", "starting_structure": "a guess, made by putting other elements into another crystal's structure, with its cell estimated from like compounds, by learned potentials and a fit to DFT's volumes"}, "values": {"magnetic_order": "ferromagnetic", "kind_of_order_is_decided_in_this_method": false, "net_moment_μB_per_formula_unit": 1.0, "magnetisation_T": 0.025, "site_moments_μB": {"Ce": 1.04}, "with_spin_orbit": {"sizes_of_spin_moments_μB": {"Ce": 1.05}, "net_spin_moment_μB_per_formula_unit": 1.01}, "without_it_on_the_same_k_points": {"sizes_of_spin_moments_μB": {"Ce": 1.04}, "net_spin_moment_μB_per_formula_unit": 1.0}, "list_of_orders": [{"order": "spins opposed in 2/3 of the Ce–Ce pairs at 8.74 Å", "energy_meV_per_magnetic_atom": -0.2}, {"order": "spins opposed in half of the Ce–Ce pairs at 8.74 Å", "energy_meV_per_magnetic_atom": -0.2}, {"order": "parallel spins", "energy_meV_per_magnetic_atom": 0}, {"order": "no moments", "energy_meV_per_magnetic_atom": 732}]}, "ground_state": {"method": "r²SCAN+rVV10", "program": "dft", "energy_above_hull_meV_per_atom": 13}, "notes_on_the_results": {"notes": ["By their coarse meshes of k-points, the list's energies can be several meV off.", "The magnetic order is undecided, since the lowest states are too close to rank with confidence. One of them has opposed spins and no net moment, and the values are for another. The spins lie 8.7 Å or more apart and hardly couple, so they would be paramagnetic at all but the lowest temperatures.", "This is the lowest state found from four collinear starts. The list's distances and energies, per Ce, are from rougher runs with fewer k-points, on the structure relaxed from parallel spins. With the full k-points, and relaxed only where that promised a gain, the best other state lies 0.4 meV per Ce higher. In the list, the state at +732 is a metal.", "Beside the open 4f shell of trivalent Ce, the gap in r²SCAN+rVV10 usually opens at the 4f levels, and one of this size was typically a third of HSE06's in our tests."]}}